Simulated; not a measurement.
{"formula": "Ca3Pd4Sb4", "space_group": "Immm", "property": "Bader charges", "method": {"name": "r²SCAN, with Bader's analysis of the density", "program": "our DFT code", "known_error": "In our tests on over 100 crystals, our DFT code's and VASP's mean charges of an element differed by 0.01 e in the median, and by about 0.3 e at most, in perchlorates, where our DFT code's match a calculation with all the electrons."}, "notes": ["Sites are numbered by element in the order of the structure's list, and are given only where an element's atoms differ by 0.05 e or more.", "A Bader charge is not an oxidation state: in a salt it's usually smaller, and in an alloy it also counts how the atoms share the space.", "Our own script averages the atoms' charges, and gives any maximum of the density on a bond between two like atoms of a non-metal or metalloid to those atoms.", "Electrons between the atoms, as in an electride, count as an atom's unless the density has a maximum there.", "The values leave out spin–orbit coupling."], "structure": {"cell": {"a": 4.508, "b": 7.35, "c": 14.711}, "sites": [["Ca", "2a", 0, 0, 0], ["Ca", "4j", 0.5, 0, 0.3731], ["Pd", "8l", 0, 0.3019, 0.322], ["Sb", "4h", 0, 0.1991, 0.5], ["Sb", "4i", 0, 0, 0.2184]], "relaxed_in": "r²SCAN", "starting_structure": "a guess, made by putting other elements into another crystal's structure, and relaxing or resizing it with learned potentials"}, "values": {"mean_charges_e": {"Ca": 1.4, "Pd": -0.58, "Sb": -0.47}, "charges_of_unlike_sites_e": {"Sb1": -0.86, "Sb2": -0.09}, "mean_basin_volumes_Å3": {"Ca": 13.9, "Pd": 21.5, "Sb": 29.0}}, "ground_state": {"method": "r²SCAN", "program": "our DFT code", "energy_above_hull_meV_per_atom": 2, "magnetic_order": "none"}, "run_times": {"this_property": ["Our DFT code, r²SCAN single point with Bader charges (11 atoms, 432 k-points): 11 s on 16 vCPUs (AMD EPYC)."]}}